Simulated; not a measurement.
{"material": "I4/mmm TaNi₂(001) on I-42d CuPN₂(101)", "family": "metals on semiconductors and insulators", "design": {"substrate": "CuPN2", "film": "TaNi2", "fit": 1}, "method": "One abrupt interface between two stoichiometric slabs in vacuum, at 0 K, with the film strained to the substrate. Indices are on the axes of each space group's standard setting. Each crystal was relaxed beforehand in r²SCAN+rVV10 in VASP. The learned potential PET-MAD ranked its faces and endings, and with D3 chose the arrangement, and but for magnetic metals and some other magnets set the film's thinning and inner displacements and each slab's far face, which DFT holds as they are. r²SCAN+rVV10 in our DFT code (PAW, 480 eV, dipole correction) relaxed up to 6 Å on each side of the interface, and the same atoms of each slab alone, for up to three pairs of endings. The values are those of the pair with the highest work of separation less the cost of its two cuts, which is the potential's less what the bare slabs gain in DFT. Band edges are those of the unstrained bulk crystals in HSE06, plus any spin–orbit shift from r²SCAN in VASP, lined up by the atoms' potentials in each slab's middle, and followed to the interface along any field there.", "check_against_measurements": {"summary": "The barriers were compared with published measurements on 249 pairs, whatever face was measured and with a pair's two barriers related by its measured gap, and were 0.45 eV off for electrons and 0.53 for holes (root mean square), with the largest misses on wide gaps. Their differences between two substrates under one metal beat predicting none, though for electrons only narrowly without the gaps of over 5 eV, but those between two metals on one substrate didn't: they were 0.44 eV off against 0.38, though 70% of those measured at 0.2 eV or more had the right sign. The works were compared with those of 62 pairs, mostly from liquid drops on ceramics or glass and then raised by 28% (the median by which the solid metals' calculated surface energies exceed their liquids' measured surface tensions), and were 0.76 J/m² too high on average, most of all on nitrides, SiC and diamond, and their differences were worse than predicting none (1.04 against 0.54 J/m²). The dipole is unchecked. Where two metals' barriers were calculated to differ by 0.65 eV or more, the measured difference was typically a third of that, so a ranking of metals is the calculation's, and may not hold in real contacts. The 25 electron barriers that were calculated at 0.6 eV or less, with 1.5 eV or more for holes, were 0.5 eV too low on average. About a fifth of the library was added after this comparison: most of its magnets, ordered alloys and semimetals, every crystal of over 24 atoms, and those with Pr, Nd or a noble gas. Eleven electron barriers with those metals, seven of them Cr's, were then 0.77 eV off, or 0.43 without Cr on BN, which was 2.2 eV too low. Three more were stopped unfinished.", "properties": {"electron barrier": {"bar": "missed, with an error in a change of substrate of 0.63 eV, against a bar of 0.40 and 1.31 for predicting no change", "least_change_taken_as_resolved": "0.65 eV"}, "hole barrier": {"bar": "missed, with an error in a change of substrate of 0.80 eV, against a bar of 0.40 and 1.71 for predicting no change", "least_change_taken_as_resolved": "0.8 eV"}}, "failed": {"a barrier's change between two metals on one substrate": "an error of 0.44 eV, against a bar of 0.40 and 0.38 for predicting no change", "work of separation": "an error in a change of 1.04 J/m², against a bar of 0.45 and 0.54 for predicting no change"}}, "known_limit": "Against measurements of liquid metals on crystals with a gap, this method's works of separation did worse than predicting no change. They are those of ideal, clean faces, and can be many times the measured ones, above all on diamond, SiC and nitrides. Our DFT code often warns that a k-mesh, which is shifted off Γ, lacks the crystal's symmetry. For 107 bulk crystals with that warning, the HSE06 gaps were within 0.1 eV of VASP's. Its effect on the slabs is untested.", "warnings": ["Nothing tests how far the two crystals would react in time, or whether this interface could be grown. Other faces, endings or oxygen contents can give very different values."], "caution": "Some of these results are doubtful; see the notes after them.", "substrate": {"formula": "CuPN2", "space_group": "I-42d", "lattice_lengths_A": [4.45, 4.45, 7.667], "face": "(101)", "cells_in_the_ending": 2, "outer_planes_before_relaxing": "Cu, N at 0.5 Å, Cu at 1.0 Å, P₂N₂ at 1.8 Å", "on_the_relaxed_bare_face": "each element's outermost atom lies at a depth of 0.0 Å for Cu, 0.2 Å for N and 1.5 Å for P", "hse06_gap_eV": 3.29, "r2scan_rvv10_gap_without_spin_orbit_coupling_eV": 2.12, "spin_orbit_coupling_included": true, "bare_ionisation_energy_eV": 6.27, "bare_electron_affinity_eV": 2.98}, "film": {"formula": "TaNi2", "space_group": "I4/mmm", "lattice_lengths_A": [3.135, 3.135, 7.807], "face": "(001)", "cells_in_the_ending": 1, "outer_planes_before_relaxing": "Ni, Ta at 1.3 Å, Ni at 2.6 Å", "on_the_relaxed_bare_face": "each element's outermost atom lies at a depth of 0.0 Å for Ni and 1.3 Å for Ta", "note": "The lattice lengths are the unstrained crystal's, and the bare levels the strained film's.", "bare_work_function_eV": 5.19}, "fit": "4 cells of TaNi₂(001) on 2 of CuPN₂(101), with [1-10] along [010], in 39.4 Å² and 116 atoms; the film is strained by +0.4% and +0.0% in the plane and +0.0% along its normal", "values": {"electron_barrier_eV": 1.9, "hole_barrier_eV": 1.39, "work_of_separation_J_per_m2": 3.47, "shortest_distance_across_A": 1.99, "interface_dipole_eV": 0.32}, "standard_errors": {}, "definitions": {"electron_barrier_eV": "The substrate's conduction edge less the Fermi level.", "hole_barrier_eV": "The Fermi level less the substrate's valence edge.", "work_of_separation_J_per_m2": "The energy to part the interface into two relaxed slabs, with the film still strained.", "shortest_distance_across_A": "The shortest distance between an atom of the substrate and one of the film.", "interface_dipole_eV": "How far joining raises the film's levels against the substrate's, from where a common vacuum level puts them."}, "search": ["the learned potential PET-MAD, with D3's dispersion, relaxed 32 placings, and has a work of separation of 3.59 J/m² for this one", "CuPN₂(101) is made neutral by a partly filled outer plane, and ends, before relaxing and in 2 cells of its face, in Cu, N at 0.5 Å, Cu at 1.0 Å, P₂N₂ at 1.8 Å", "TaNi₂ ends, before relaxing and in one cell of its face, in Ni, Ta at 1.3 Å, Ni at 2.6 Å"], "other_endings": [], "bonding": "shortest distance across 1.99 Å (Ni–N, the film's atom first); contacts within 1.17 times their covalent radii and 0.7 Å of both atoms' shortest: Ni–N 7.6 per nm² at 1.99–2.05 Å, Ta–N 2.5 per nm² at 2.13 Å, Ni–P 5.1 per nm² at 2.22–2.70 Å, Ni–Cu 10.1 per nm² at 2.30–2.37 Å, Ta–Cu 2.5 per nm² at 2.91 Å", "structure": {"cell_A": [[4.45, 0.0, 0.0], [0.0, 8.865, 0.0], [0.0, 0.0, 44.8]], "symbols": "Cu N Cu N N P P N N P P N N Cu Cu N N Cu Cu N N P P N N P P N N Cu Cu N N Cu Cu N N P P N N P P N N Cu Cu N N Cu Cu N N P P N N P P N N Cu Cu N N Cu Cu N N P P N N P P N N Cu N Cu Ni Ta Ni Ni Ta Ni Ni Ta Ni Ni Ta Ni Ni Ta Ni Ni Ta Ni Ni Ta Ni Ni Ta Ni Ni Ta Ni Ni Ta Ni Ni Ta Ni Ni Ta Ni", "substrate_atoms": 80, "positions_from_the_learned_potential_A": [[0.01, 6.99, 7.15], [1.55, 8.02, 7.26], [0.22, 0.45, 7.96], [3.31, 6.46, 8.59], [1.12, 2.1, 8.57], [2.21, 7.7, 8.67], [4.42, 3.33, 8.57], [0.75, 4.66, 9.26], [3.01, 0.25, 9.2], [0.01, 6.03, 9.67], [2.24, 1.66, 9.64], [1.13, 7.24, 9.91], [3.36, 2.83, 9.91], [0.01, 8.81, 10.6], [2.23, 4.38, 10.55], [3.68, 5.77, 11.14], [1.47, 1.33, 11.12], [2.22, 7.14, 11.6], [4.43, 2.68, 11.58], [3.34, 8.71, 12.4], [1.11, 4.27, 12.39], [2.22, 1.05, 12.54], [4.45, 5.48, 12.54], [0.74, 6.87, 13.04], [2.96, 2.43, 13.04], [0.0, 8.25, 13.52], [2.22, 3.82, 13.52], [1.11, 0.59, 13.67], [3.34, 5.02, 13.67], [0.0, 2.16, 14.48], [2.22, 6.6, 14.48], [3.71, 7.98, 14.96], [1.49, 3.55, 14.96], [2.22, 0.51, 15.44], [0.0, 4.94, 15.44], [3.34, 2.08, 16.25], [1.11, 6.51, 16.25], [2.22, 3.28, 16.41], [0.0, 7.71, 16.41], [0.74, 0.24, 16.89], [2.96, 4.67, 16.89], [0.0, 1.62, 17.37], [2.22, 6.06, 17.37], [1.11, 2.82, 17.52], [3.34, 7.25, 17.52], [0.0, 4.4, 18.33], [2.22, 8.83, 18.33], [3.71, 1.35, 18.81], [1.49, 5.78, 18.81], [2.22, 2.74, 19.29], [0.0, 7.17, 19.29], [3.34, 4.32, 20.1], [1.11, 8.75, 20.1], [2.22, 5.51, 20.25], [0.0, 1.08, 20.25], [0.74, 2.47, 20.73], [2.96, 6.9, 20.73], [4.44, 3.85, 21.22], [2.23, 8.29, 21.21], [1.11, 5.06, 21.38], [3.34, 0.63, 21.38], [0.01, 6.63, 22.17], [2.21, 2.19, 22.18], [3.68, 3.57, 22.65], [1.48, 8.02, 22.64], [2.18, 4.94, 23.17], [4.44, 0.53, 23.17], [3.33, 6.49, 23.88], [1.11, 2.09, 23.9], [2.24, 7.72, 24.07], [4.41, 3.26, 24.1], [0.7, 4.66, 24.61], [3.0, 0.23, 24.58], [4.44, 6.11, 25.05], [2.14, 1.57, 25.16], [1.11, 7.28, 25.13], [3.31, 2.81, 25.24], [1.74, 3.9, 26.18], [3.81, 6.06, 26.54], [0.2, 0.14, 25.89], [1.35, 1.27, 37.65], [3.58, 1.27, 36.43], [1.36, 1.27, 35.08], [3.58, 1.27, 33.82], [1.36, 1.27, 32.51], [3.62, 1.19, 31.18], [1.41, 1.38, 29.9], [3.63, 1.23, 28.6], [1.5, 1.5, 27.28], [1.35, 5.7, 37.65], [3.58, 5.7, 36.43], [1.36, 5.71, 35.08], [3.58, 5.71, 33.82], [1.36, 5.71, 32.51], [3.56, 5.6, 31.2], [1.33, 5.83, 29.93], [3.55, 5.6, 28.54], [1.29, 5.89, 27.43], [3.58, 3.49, 37.65], [1.35, 3.49, 36.43], [3.58, 3.49, 35.08], [1.36, 3.49, 33.82], [3.58, 3.49, 32.51], [1.39, 3.57, 31.22], [3.64, 3.39, 29.9], [1.42, 3.56, 28.69], [3.78, 3.22, 27.23], [3.58, 7.92, 37.65], [1.35, 7.92, 36.43], [3.58, 7.92, 35.08], [1.36, 7.92, 33.82], [3.58, 7.92, 32.51], [1.31, 8.02, 31.22], [3.5, 7.77, 29.94], [1.28, 8.04, 28.68], [3.38, 7.83, 27.45]], "relaxed_positions_A": [[0.01, 6.99, 7.15], [1.55, 8.02, 7.26], [0.22, 0.45, 7.96], [3.31, 6.46, 8.59], [1.12, 2.1, 8.57], [2.21, 7.7, 8.67], [4.42, 3.33, 8.57], [0.75, 4.66, 9.26], [3.01, 0.25, 9.2], [0.01, 6.03, 9.67], [2.24, 1.66, 9.64], [1.13, 7.24, 9.91], [3.36, 2.83, 9.91], [0.01, 8.81, 10.6], [2.23, 4.38, 10.55], [3.68, 5.77, 11.14], [1.47, 1.33, 11.12], [2.22, 7.14, 11.6], [4.43, 2.68, 11.58], [3.34, 8.71, 12.4], [1.11, 4.27, 12.39], [2.22, 1.05, 12.54], [4.45, 5.48, 12.54], [0.74, 6.87, 13.04], [2.96, 2.43, 13.04], [0.0, 8.25, 13.52], [2.22, 3.82, 13.52], [1.11, 0.59, 13.67], [3.34, 5.02, 13.67], [0.0, 2.16, 14.48], [2.22, 6.6, 14.48], [3.71, 7.98, 14.96], [1.49, 3.55, 14.96], [2.22, 0.51, 15.44], [0.0, 4.94, 15.44], [3.34, 2.08, 16.25], [1.11, 6.51, 16.25], [2.22, 3.28, 16.41], [0.0, 7.71, 16.41], [0.74, 0.24, 16.89], [2.96, 4.67, 16.89], [0.0, 1.62, 17.37], [2.22, 6.06, 17.37], [1.11, 2.82, 17.52], [3.34, 7.25, 17.52], [0.0, 4.4, 18.33], [2.22, 8.83, 18.33], [3.71, 1.35, 18.81], [1.49, 5.78, 18.81], [2.22, 2.74, 19.29], [0.0, 7.17, 19.29], [3.34, 4.32, 20.1], [1.11, 8.75, 20.1], [2.22, 5.51, 20.25], [0.0, 1.08, 20.25], [0.74, 2.47, 20.73], [2.96, 6.9, 20.73], [4.45, 3.85, 21.23], [2.23, 8.29, 21.21], [1.11, 5.05, 21.38], [3.34, 0.63, 21.38], [0.02, 6.64, 22.15], [2.21, 2.19, 22.22], [3.71, 3.58, 22.68], [1.47, 8.05, 22.64], [2.2, 4.94, 23.15], [4.43, 0.57, 23.18], [3.33, 6.53, 23.87], [1.14, 2.11, 23.97], [2.22, 7.74, 24.08], [4.46, 3.29, 24.12], [0.73, 4.69, 24.61], [2.97, 0.25, 24.6], [4.42, 6.13, 25.03], [2.16, 1.61, 25.24], [1.1, 7.29, 25.15], [3.34, 2.85, 25.27], [2.15, 4.32, 26.0], [3.74, 6.0, 26.49], [0.04, 0.06, 25.93], [1.24, 1.1, 37.66], [3.46, 1.1, 36.43], [1.24, 1.1, 35.08], [3.47, 1.1, 33.82], [1.25, 1.1, 32.52], [3.49, 1.05, 31.18], [1.29, 1.2, 29.9], [3.53, 1.04, 28.63], [1.43, 1.28, 27.32], [1.24, 5.53, 37.66], [3.46, 5.53, 36.43], [1.24, 5.53, 35.08], [3.47, 5.54, 33.82], [1.25, 5.54, 32.52], [3.42, 5.46, 31.2], [1.16, 5.62, 29.94], [3.38, 5.46, 28.52], [1.07, 5.73, 27.47], [3.46, 3.31, 37.66], [1.24, 3.31, 36.43], [3.47, 3.32, 35.08], [1.25, 3.32, 33.82], [3.47, 3.32, 32.52], [1.3, 3.37, 31.18], [3.56, 3.26, 29.87], [1.32, 3.38, 28.62], [3.68, 3.04, 27.29], [3.46, 7.75, 37.66], [1.24, 7.75, 36.43], [3.47, 7.75, 35.08], [1.25, 7.75, 33.82], [3.47, 7.75, 32.52], [1.22, 7.82, 31.21], [3.42, 7.63, 29.96], [1.2, 7.85, 28.72], [3.32, 7.67, 27.48]], "largest_force_eV_per_A": 0.075}, "notes_on_the_results": {"warnings": ["The slab of CuPN₂ carries a field, by which its levels are put 0.15 eV lower at the interface than in its middle. The values are less sure for that.", "Alone, the slab of CuPN₂ has states deep in its gap, as a face that isn't fully reconstructed does. Its bare levels, the dipole and the work may therefore be far from a real surface's, and so may the line-up where the crystals hardly bond.", "The joined cell has rearranged, moving an atom of Cu in CuPN₂ by 3.0 Å, and another search could end elsewhere."]}, "run_times": ["structure search with the learned potential PET-MAD and D3 (116 atoms): 331 s on 16 vCPUs (AMD EPYC).", "r²SCAN+rVV10 potentials and edges of a bulk crystal in our DFT code (8 atoms): 6 s on 16 vCPUs (AMD EPYC).", "HSE06 band edges of a bulk crystal in our DFT code (8 atoms): 8 s on 16 vCPUs (AMD EPYC).", "r²SCAN+rVV10 relaxation of a slab in our DFT code, 3 runs (36 to 116 atoms): 114 to 683 s each on 16 vCPUs (Intel Xeon).", "r²SCAN+rVV10 single point of a slab in our DFT code, 3 runs (36 to 116 atoms): 59 to 926 s each on 16 vCPUs (Intel Xeon)."]}